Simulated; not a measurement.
{"series": "Ordered monolayers: R–SH → RS* + H*; bare monoclinic HfO₂(-111); 4.58 molecules per nm²", "what_changes": "the tail", "about": "These values are gathered from the members' own records, and the series may have further members that aren't given here. A pair of members is compared in the methods that have both. The methods disagree on it if two put it in opposite orders, each by more than any stated margin, and it's otherwise too close to tell if one is within that margin. Signs are counted likewise. A percentage is null where the mean size is within the margin. Agreement between methods doesn't show that they're right.", "quantities": [{"quantity": "the energy of the equation, per molecule, in eV", "methods_and_checks": ["Plane-wave PAW DFT in VASP 6.6.1, at 0 K with no vibrations. rev-vdW-DF2 relaxed the structures, and r²SCAN+rVV10, optB88-vdW and BEEF-vdW are single points on those. These calculations missed our marks against measured monolayers, as their changes of work function are off by 69 to 87%, mostly too negative, and their energies are unchecked. A second, harder search of 55 random layers found a packing over 0.1 eV lower for 3 of them, by up to 0.3 eV (16%). It moved their changes of work function, which depend strongly on the packing, by about 0.14 eV (12%) on average, and by up to 1.6 eV."], "members": [{"member": "R = ethyl", "note": "Protons moved as it relaxed. In each cell the molecules have given 1 to the face, where by the equation they give 2. The values are of the relaxed structure.", "rev-vdW-DF2": -1.29, "r²SCAN+rVV10": -1.45, "optB88-vdW": -1.39, "BEEF-vdW": -0.88}, {"member": "R = butyl", "note": "Protons moved as it relaxed. In each cell the molecules have given 1 to the face, where by the equation they give 2. The values are of the relaxed structure.", "rev-vdW-DF2": -1.42, "r²SCAN+rVV10": -1.58, "optB88-vdW": -1.59, "BEEF-vdW": -0.93}, {"member": "R = phenyl", "note": "Protons moved as it relaxed. In each cell the molecules have given 1 to the face, where by the equation they give 2. The values are of the relaxed structure.", "rev-vdW-DF2": -1.33, "r²SCAN+rVV10": -1.5, "optB88-vdW": -1.52, "BEEF-vdW": -0.8}, {"member": "R = benzyl", "note": "Protons moved as it relaxed. In each cell the molecules have given 1 to the face, where by the equation they give 2. The values are of the relaxed structure.", "rev-vdW-DF2": -1.54, "r²SCAN+rVV10": -1.72, "optB88-vdW": -1.75, "BEEF-vdW": -1.01}, {"member": "R = octyl", "note": "Protons moved as it relaxed. In each cell the molecules have given 1 to the face, where by the equation they give 2. The values are of the relaxed structure.", "rev-vdW-DF2": -1.73, "r²SCAN+rVV10": -1.9, "optB88-vdW": -2.05, "BEEF-vdW": -1.08}, {"member": "R = 11-aminoundecyl", "note": "Protons moved as it relaxed. In each cell the molecules have given 1 to the face, where by the equation they give 2. The values are of the relaxed structure.", "rev-vdW-DF2": -2.13, "r²SCAN+rVV10": -2.32, "optB88-vdW": -2.58, "BEEF-vdW": -1.34}, {"member": "R = 11-hydroxyundecyl", "note": "Protons moved as it relaxed. In each cell the molecules have given 1 to the face, where by the equation they give 2. The values are of the relaxed structure.", "rev-vdW-DF2": -2.11, "r²SCAN+rVV10": -2.3, "optB88-vdW": -2.56, "BEEF-vdW": -1.33}, {"member": "R = undec-10-enyl", "note": "Protons moved as it relaxed. In each cell the molecules have given 1 to the face, where by the equation they give 2. The values are of the relaxed structure.", "rev-vdW-DF2": -1.92, "r²SCAN+rVV10": -2.11, "optB88-vdW": -2.34, "BEEF-vdW": -1.17}, {"member": "R = undecyl", "note": "Protons moved as it relaxed. In each cell the molecules have given 1 to the face, where by the equation they give 2. The values are of the relaxed structure.", "rev-vdW-DF2": -1.99, "r²SCAN+rVV10": -2.18, "optB88-vdW": -2.43, "BEEF-vdW": -1.23}, {"member": "R = 12,12,12-trifluorododecyl", "note": "Protons moved as it relaxed. In each cell the molecules have given 1 to the face, where by the equation they give 2. The values are of the relaxed structure.", "rev-vdW-DF2": -1.87, "r²SCAN+rVV10": -2.11, "optB88-vdW": -2.37, "BEEF-vdW": -1.08}, {"member": "R = biphenyl-4-yl", "note": "Protons moved as it relaxed. In each cell the molecules have given 1 to the face, where by the equation they give 2. The values are of the relaxed structure.", "rev-vdW-DF2": -1.58, "r²SCAN+rVV10": -1.75, "optB88-vdW": -1.89, "BEEF-vdW": -1.0}, {"member": "R = dodecyl", "note": "Protons moved as it relaxed. In each cell the molecules have given 1 to the face, where by the equation they give 2. The values are of the relaxed structure.", "rev-vdW-DF2": -2.07, "r²SCAN+rVV10": -2.25, "optB88-vdW": -2.53, "BEEF-vdW": -1.28}, {"member": "R = octadecyl", "note": "Protons moved as it relaxed. In each cell the molecules have given 1 to the face, where by the equation they give 2. The values are of the relaxed structure.", "rev-vdW-DF2": -2.58, "r²SCAN+rVV10": -2.79, "optB88-vdW": -3.26, "BEEF-vdW": -1.56}], "agreement": {"margin": 0.1, "all methods": {"on_each_member's_sign": {"agree": 13, "disagree": 0}, "on_each_pair's_order": {"agree": 58, "disagree": 0, "too_close_to_tell": 20}}, "r²SCAN+rVV10 against rev-vdW-DF2": {"on_each_member's_sign": {"agree": 13, "disagree": 0}, "on_each_pair's_order": {"agree": 68, "disagree": 0, "too_close_to_tell": 10}, "mean_difference": -0.185, "mean_absolute_difference_as_percent_of_the_mean_size": 10.2, "mean_absolute_difference_in_changes_between_members_as_percent_of_their_mean_size": 5.4}, "optB88-vdW against rev-vdW-DF2": {"on_each_member's_sign": {"agree": 13, "disagree": 0}, "on_each_pair's_order": {"agree": 68, "disagree": 0, "too_close_to_tell": 10}, "mean_difference": -0.362, "mean_absolute_difference_as_percent_of_the_mean_size": 19.9, "mean_absolute_difference_in_changes_between_members_as_percent_of_their_mean_size": 42.9}, "BEEF-vdW against rev-vdW-DF2": {"on_each_member's_sign": {"agree": 13, "disagree": 0}, "on_each_pair's_order": {"agree": 59, "disagree": 0, "too_close_to_tell": 19}, "mean_difference": 0.682, "mean_absolute_difference_as_percent_of_the_mean_size": 37.6, "mean_absolute_difference_in_changes_between_members_as_percent_of_their_mean_size": 43.8}}}, {"quantity": "the change of work function, in eV", "methods_and_checks": ["Plane-wave PAW DFT in VASP 6.6.1, at 0 K with no vibrations. rev-vdW-DF2 relaxed the structures, and r²SCAN+rVV10, optB88-vdW and BEEF-vdW are single points on those. These calculations missed our marks against measured monolayers, as their changes of work function are off by 69 to 87%, mostly too negative, and their energies are unchecked. A second, harder search of 55 random layers found a packing over 0.1 eV lower for 3 of them, by up to 0.3 eV (16%). It moved their changes of work function, which depend strongly on the packing, by about 0.14 eV (12%) on average, and by up to 1.6 eV."], "members": [{"member": "R = ethyl", "note": "Protons moved as it relaxed. In each cell the molecules have given 1 to the face, where by the equation they give 2. The values are of the relaxed structure.", "rev-vdW-DF2": -0.96, "r²SCAN+rVV10": -0.93, "optB88-vdW": -0.95, "BEEF-vdW": -0.88}, {"member": "R = butyl", "note": "Protons moved as it relaxed. In each cell the molecules have given 1 to the face, where by the equation they give 2. The values are of the relaxed structure.", "rev-vdW-DF2": -0.75, "r²SCAN+rVV10": -0.71, "optB88-vdW": -0.74, "BEEF-vdW": -0.68}, {"member": "R = phenyl", "note": "Protons moved as it relaxed. In each cell the molecules have given 1 to the face, where by the equation they give 2. The values are of the relaxed structure.", "rev-vdW-DF2": -1.15, "r²SCAN+rVV10": -1.13, "optB88-vdW": -1.14, "BEEF-vdW": -1.06}, {"member": "R = benzyl", "note": "Protons moved as it relaxed. In each cell the molecules have given 1 to the face, where by the equation they give 2. The values are of the relaxed structure.", "rev-vdW-DF2": -0.82, "r²SCAN+rVV10": -0.77, "optB88-vdW": -0.82, "BEEF-vdW": -0.75}, {"member": "R = octyl", "note": "Protons moved as it relaxed. In each cell the molecules have given 1 to the face, where by the equation they give 2. The values are of the relaxed structure.", "rev-vdW-DF2": -0.72, "r²SCAN+rVV10": -0.68, "optB88-vdW": -0.72, "BEEF-vdW": -0.66}, {"member": "R = 11-aminoundecyl", "note": "Protons moved as it relaxed. In each cell the molecules have given 1 to the face, where by the equation they give 2. The values are of the relaxed structure.", "rev-vdW-DF2": -0.46, "r²SCAN+rVV10": -0.43, "optB88-vdW": -0.44, "BEEF-vdW": -0.38}, {"member": "R = 11-hydroxyundecyl", "note": "Protons moved as it relaxed. In each cell the molecules have given 1 to the face, where by the equation they give 2. The values are of the relaxed structure.", "rev-vdW-DF2": 0.51, "r²SCAN+rVV10": 0.53, "optB88-vdW": 0.52, "BEEF-vdW": 0.57}, {"member": "R = undec-10-enyl", "note": "Protons moved as it relaxed. In each cell the molecules have given 1 to the face, where by the equation they give 2. The values are of the relaxed structure.", "rev-vdW-DF2": -0.48, "r²SCAN+rVV10": -0.41, "optB88-vdW": -0.47, "BEEF-vdW": -0.41}, {"member": "R = undecyl", "note": "Protons moved as it relaxed. In each cell the molecules have given 1 to the face, where by the equation they give 2. The values are of the relaxed structure.", "rev-vdW-DF2": -0.82, "r²SCAN+rVV10": -0.78, "optB88-vdW": -0.81, "BEEF-vdW": -0.75}, {"member": "R = 12,12,12-trifluorododecyl", "note": "Protons moved as it relaxed. In each cell the molecules have given 1 to the face, where by the equation they give 2. The values are of the relaxed structure.", "rev-vdW-DF2": 1.68, "r²SCAN+rVV10": 1.75, "optB88-vdW": 1.71, "BEEF-vdW": 1.78}, {"member": "R = biphenyl-4-yl", "note": "Protons moved as it relaxed. In each cell the molecules have given 1 to the face, where by the equation they give 2. The values are of the relaxed structure.", "rev-vdW-DF2": -1.16, "r²SCAN+rVV10": -1.17, "optB88-vdW": -1.15, "BEEF-vdW": -1.06}, {"member": "R = dodecyl", "note": "Protons moved as it relaxed. In each cell the molecules have given 1 to the face, where by the equation they give 2. The values are of the relaxed structure.", "rev-vdW-DF2": -0.71, "r²SCAN+rVV10": -0.67, "optB88-vdW": -0.71, "BEEF-vdW": -0.65}, {"member": "R = octadecyl", "note": "Protons moved as it relaxed. In each cell the molecules have given 1 to the face, where by the equation they give 2. The values are of the relaxed structure.", "rev-vdW-DF2": -0.67, "r²SCAN+rVV10": -0.62, "optB88-vdW": -0.66, "BEEF-vdW": -0.6}], "agreement": {"margin": 0.3, "all methods": {"on_each_member's_sign": {"agree": 13, "disagree": 0}, "on_each_pair's_order": {"agree": 45, "disagree": 0, "too_close_to_tell": 33}}, "r²SCAN+rVV10 against rev-vdW-DF2": {"on_each_member's_sign": {"agree": 13, "disagree": 0}, "on_each_pair's_order": {"agree": 45, "disagree": 0, "too_close_to_tell": 33}, "mean_difference": 0.0377, "mean_absolute_difference_as_percent_of_the_mean_size": 4.7, "mean_absolute_difference_in_changes_between_members_as_percent_of_their_mean_size": 3.2}, "optB88-vdW against rev-vdW-DF2": {"on_each_member's_sign": {"agree": 13, "disagree": 0}, "on_each_pair's_order": {"agree": 45, "disagree": 0, "too_close_to_tell": 33}, "mean_difference": 0.01, "mean_absolute_difference_as_percent_of_the_mean_size": 1.2, "mean_absolute_difference_in_changes_between_members_as_percent_of_their_mean_size": 1.1}, "BEEF-vdW against rev-vdW-DF2": {"on_each_member's_sign": {"agree": 13, "disagree": 0}, "on_each_pair's_order": {"agree": 45, "disagree": 0, "too_close_to_tell": 33}, "mean_difference": 0.0754, "mean_absolute_difference_as_percent_of_the_mean_size": 9.0, "mean_absolute_difference_in_changes_between_members_as_percent_of_their_mean_size": 2.1}}}]}